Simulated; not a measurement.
{"formula": "YAuIn3", "space_group": "I4mm", "property": "orbital make-up of the electronic states", "method": {"name": "r²SCAN, with Löwdin's projections of the states", "program": "our DFT code", "known_error": "In our tests on 61 crystals, our DFT code and VASP agreed within 0.05 eV on a centre and 1 point on a share nine times in ten, but another choice of orbitals often changes a share by 10 to 60% of itself, and typically moves a centre by 0.1 eV, or by 0.3 for an early metal's d and 0.7 for a metal's p."}, "notes": ["Our DFT code projects the states on free atoms' orbitals, made orthogonal by Löwdin's method, and our own script averages over energy, so counts and shares are approximate.", "A shell's centre is the mean energy of the middle 80% of its filled states, over all its element's atoms, and its marks are the means around their 10% and 90% points. Its count includes its share of the bonds, so a formally empty shell has one too.", "Energies are from the Fermi level, and states are counted down to −12 eV, or −17 for Y 4d, In 5s and In 5p. A shell may have gaps between its marks, so its centre is a mean and needn't be a level. Weight in a distant band can pull a mark far out, and the centre too.", "Densities of states are of both spins, and are converged to about 5%, except beside narrow peaks and in dips. Those at the Fermi level are averaged over about 0.1 eV, so beside a steep edge they take in its tail.", "The rest of the states lies in shells that aren't named, such as most elements' outer s, or in no orbital, as between the atoms. Most metals' empty p shells aren't projected on, so their neighbours' counts and shares take in part of that weight.", "The d shell of Y is wide enough to take in part of the neighbours' states, so its weight in the filled states and at the Fermi level can be too high.", "These states are calculated without spin–orbit coupling, which would split Au 5d and In 5p."], "values": {"filled_shells": {"Y 4d": {"electrons_per_atom": 1.9, "centre_eV": -2.35, "lower_mark_eV": -6.4, "upper_mark_eV": -0.4}, "Au 5d": {"electrons_per_atom": 9.5, "centre_eV": -5.52, "lower_mark_eV": -6.4, "upper_mark_eV": -4.4}, "In 5s": {"electrons_per_atom": 1.1, "centre_eV": -6.28, "lower_mark_eV": -9.5, "upper_mark_eV": -2.2}, "In 5p": {"electrons_per_atom": 2.3, "centre_eV": -3.6, "lower_mark_eV": -8.0, "upper_mark_eV": -0.9}}, "states_at_the_fermi_level_per_eV_per_atom": 0.23, "mean_states_per_eV_per_atom_in_ranges_from_the_fermi_level": {"−1.5 to 0 eV": 0.37, "−0.3 to 0 eV": 0.25, "0 to 0.3 eV": 0.23, "0 to 1.5 eV": 0.61}, "shares_at_the_fermi_level_percent": {"Y 4d": 43, "In 5p": 37, "In 5s": 9, "Au 5d": 4, "the rest": 8}, "states_at_the_fermi_level_per_eV_per_atom_of_its_element": {"Y 4d": 0.49, "Au 5d": 0.04, "In 5s": 0.033, "In 5p": 0.14}}, "structure": {"cell": {"a": 4.418, "c": 12.465}, "sites": [["Y", "2a", 0, 0, 0], ["Au", "2a", 0, 0, 0.4134], ["In", "2a", 0, 0, 0.6226], ["In", "4b", 0, 0.5, 0.2773]], "relaxed_in": "r²SCAN", "starting_structure": "a guess, made by putting other elements into a known structure and scaling its cell"}, "ground_state": {"method": "r²SCAN", "program": "our DFT code", "energy_above_hull_meV_per_atom": 113, "magnetic_order": "none"}, "notes_on_the_results": {"notes": ["Within 1.5 eV of the Fermi level the density of states, per eV and atom and averaged over about 0.1 eV, is highest (1.11) at +1.35 eV. Within 1.5 eV of the Fermi level it is lowest (0.21) at +0.10 eV."]}, "run_times": {"this_property": ["Our DFT code, r²SCAN single point with density of states (5 atoms, 9×9×9 k-mesh, 16×16×16 k-mesh for the density of states): 21 s on 16 vCPUs (AMD EPYC)."]}}